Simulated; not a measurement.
{"formula": "FrEuMnSe3", "space_group": "Cmcm", "property": "Bader charges", "method": {"name": "r²SCAN+rVV10, with Bader's analysis of the density", "program": "our DFT code", "known_error": "In our tests on over 100 crystals, our DFT code's and VASP's mean charges of an element differed by 0.01 e in the median, and by about 0.3 e at most, in perchlorates, where our DFT code's match a calculation with all the electrons."}, "notes": ["A Bader charge is not an oxidation state: in a salt it's usually smaller, and in an alloy it also counts how the atoms share the space.", "Our own script averages the atoms' charges, and gives any maximum of the density on a bond between two like atoms of a non-metal or metalloid to those atoms.", "Electrons between the atoms, as in an electride, count as an atom's unless the density has a maximum there.", "The values leave out spin–orbit coupling.", "The remaining notes are on the crystal's structure and ground state.", "Nearly all the compounds of Fr from which the hull is built are copies of like elements' compounds, so a missing competing phase is likelier than usual.", "r²SCAN puts Eu's filled 4f levels too high, which narrows the gap of a compound of divalent Eu or closes it, and its volume can be 5% too small.", "Without a U, r²SCAN+rVV10 can turn an insulating sulfide or selenide with moments into a metal, as r²SCAN did GaV₄S₈ in our tests, though most such metals had no gap in HSE06 either.", "r²SCAN+rVV10 can give a metal moments that are too large, or that the real one lacks, and can choose the wrong order."], "caution": "The crystal's structure or ground state is in some doubt; see the notes after the results.", "structure": {"cell": {"a": 4.279, "b": 15.911, "c": 11.41}, "sites": [["Fr", "4c", 0, 0.2637, 0.25], ["Eu", "4a", 0, 0, 0], ["Mn", "4c", 0, 0.5437, 0.25], ["Se", "4c", 0, 0.954, 0.25], ["Se", "8f", 0, 0.38, 0.5629]], "relaxed_in": "r²SCAN+rVV10", "starting_structure": "a guess, made by putting other elements into another crystal's structure, with its cell estimated from like compounds, by learned potentials and a fit to DFT's volumes"}, "values": {"mean_charges_e": {"Fr": 0.81, "Eu": 1.62, "Mn": 1.06, "Se": -1.17}, "mean_basin_volumes_Å3": {"Fr": 43.1, "Eu": 19.0, "Mn": 14.4, "Se": 39.2}}, "ground_state": {"method": "r²SCAN+rVV10", "program": "our DFT code", "energy_above_hull_meV_per_atom": 27, "magnetic_order": "ferromagnetic", "kind_of_order_is_decided_in_this_method": false}, "notes_on_the_results": {"notes": ["The remaining notes are on the crystal's structure and ground state.", "The magnetic order is undecided, since the lowest states are too close to rank with confidence."]}, "run_times": {"this_property": ["Our DFT code, r²SCAN+rVV10 single point with Bader charges (12 atoms, 288 k-points, spin-polarised): 69 s on 16 vCPUs (AMD EPYC)."]}}